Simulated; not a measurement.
{"material": "P6/mmm TaB₂(0001) on P-4m2 Ga₂AsP(100) [zincblende (110)]", "family": "metals on semiconductors and insulators", "design": {"substrate": "Ga2AsP", "film": "TaB2", "fit": 1}, "method": "One abrupt interface between two stoichiometric slabs in vacuum, at 0 K, with the film strained to the substrate. Indices are on the axes of each space group's standard setting. Each crystal was relaxed beforehand in r²SCAN+rVV10 in VASP. The learned potential PET-MAD ranked its faces and endings, and with D3 chose the arrangement, and but for magnetic metals and some other magnets set the film's thinning and inner displacements and each slab's far face, which DFT holds as they are. r²SCAN+rVV10 in our DFT code (PAW, 480 eV, dipole correction) relaxed up to 6 Å on each side of the interface, and the same atoms of each slab alone, for up to three pairs of endings. The values are those of the pair with the highest work of separation less the cost of its two cuts, which is the potential's less what the bare slabs gain in DFT. Band edges are those of the unstrained bulk crystals in HSE06, plus any spin–orbit shift from r²SCAN in VASP, lined up by the atoms' potentials in each slab's middle, and followed to the interface along any field there.", "check_against_measurements": {"summary": "The barriers were compared with published measurements on 249 pairs, whatever face was measured and with a pair's two barriers related by its measured gap, and were 0.45 eV off for electrons and 0.53 for holes (root mean square), with the largest misses on wide gaps. Their differences between two substrates under one metal beat predicting none, though for electrons only narrowly without the gaps of over 5 eV, but those between two metals on one substrate didn't: they were 0.44 eV off against 0.38, though 70% of those measured at 0.2 eV or more had the right sign. The works were compared with those of 62 pairs, mostly from liquid drops on ceramics or glass and then raised by 28% (the median by which the solid metals' calculated surface energies exceed their liquids' measured surface tensions), and were 0.76 J/m² too high on average, most of all on nitrides, SiC and diamond, and their differences were worse than predicting none (1.04 against 0.54 J/m²). The dipole is unchecked. Where two metals' barriers were calculated to differ by 0.65 eV or more, the measured difference was typically a third of that, so a ranking of metals is the calculation's, and may not hold in real contacts. The 25 electron barriers that were calculated at 0.6 eV or less, with 1.5 eV or more for holes, were 0.5 eV too low on average. About a fifth of the library was added after this comparison: most of its magnets, ordered alloys and semimetals, every crystal of over 24 atoms, and those with Pr, Nd or a noble gas. Eleven electron barriers with those metals, seven of them Cr's, were then 0.77 eV off, or 0.43 without Cr on BN, which was 2.2 eV too low. Three more were stopped unfinished.", "properties": {"electron barrier": {"bar": "missed, with an error in a change of substrate of 0.63 eV, against a bar of 0.40 and 1.31 for predicting no change", "least_change_taken_as_resolved": "0.65 eV"}, "hole barrier": {"bar": "missed, with an error in a change of substrate of 0.80 eV, against a bar of 0.40 and 1.71 for predicting no change", "least_change_taken_as_resolved": "0.8 eV"}}, "failed": {"a barrier's change between two metals on one substrate": "an error of 0.44 eV, against a bar of 0.40 and 0.38 for predicting no change", "work of separation": "an error in a change of 1.04 J/m², against a bar of 0.45 and 0.54 for predicting no change"}}, "known_limit": "Against measurements of liquid metals on crystals with a gap, this method's works of separation did worse than predicting no change. They are those of ideal, clean faces, and can be many times the measured ones, above all on diamond, SiC and nitrides.", "warnings": ["Under this face, Ga₂AsP's ordered cell has planes with unlike shares of As and P, where a random alloy's are alike. So its bare levels and the values belong to this ordering and ending, and needn't be the alloy's.", "Ga₂AsP is a small ordered cell, which stands for a crystal whose mixed atoms are usually disordered. Its gap and band edges may differ from a random one's by a few tenths of an eV.", "Nothing tests how far the two crystals would react in time, or whether this interface could be grown. Other faces, endings or oxygen contents can give very different values."], "caution": "Some of these results are doubtful; see the notes after them.", "substrate": {"formula": "Ga2AsP", "space_group": "P-4m2", "lattice_lengths_A": [3.912, 3.912, 5.561], "face": "(100)", "cells_in_the_ending": 1, "outer_planes_before_relaxing": "GaP, GaAs at 2.0 Å", "on_the_relaxed_bare_face": "each element's outermost atom lies at a depth of 0.0 Å for P, 0.5 Å for Ga and 2.1 Å for As", "hse06_gap_eV": 1.76, "r2scan_rvv10_gap_without_spin_orbit_coupling_eV": 1.45, "spin_orbit_coupling_included": true, "bare_ionisation_energy_eV": 5.4, "bare_electron_affinity_eV": 3.64}, "film": {"formula": "TaB2", "space_group": "P6/mmm", "lattice_lengths_A": [3.082, 3.082, 3.31], "face": "(0001)", "cells_in_the_ending": 1, "outer_planes_before_relaxing": "Ta, B₂ at 1.7 Å", "on_the_relaxed_bare_face": "each element's outermost atom lies at a depth of 0.0 Å for Ta and 1.5 Å for B", "note": "The lattice lengths are the unstrained crystal's, and the bare levels the strained film's.", "bare_work_function_eV": 4.93}, "fit": "8 cells of TaB₂(0001) on 3 of Ga₂AsP(100), with [1-100] along [001], in 65.3 Å² and 168 atoms; the film is strained by +4.2% and −4.8% in the plane and +0.3% along its normal", "values": {"electron_barrier_eV": 0.78, "hole_barrier_eV": 0.98, "work_of_separation_J_per_m2": 3.3, "shortest_distance_across_A": 2.49, "interface_dipole_eV": 0.51}, "standard_errors": {}, "definitions": {"electron_barrier_eV": "The substrate's conduction edge less the Fermi level.", "hole_barrier_eV": "The Fermi level less the substrate's valence edge.", "work_of_separation_J_per_m2": "The energy to part the interface into two relaxed slabs, with the film still strained.", "shortest_distance_across_A": "The shortest distance between an atom of the substrate and one of the film.", "interface_dipole_eV": "How far joining raises the film's levels against the substrate's, from where a common vacuum level puts them."}, "search": ["the learned potential PET-MAD, with D3's dispersion, relaxed 32 placings of 4 pairs of endings, and has a work of separation of 3.17 J/m² for this one", "Ga₂AsP ends, before relaxing and in one cell of its face, in GaP, GaAs at 2.0 Å", "TaB₂ ends, before relaxing and in one cell of its face, in Ta, B₂ at 1.7 Å", "Ga₂AsP's indices are on its ordered cell's axes, and its (100) is the (110) face of its parent zincblende"], "other_endings": ["in the same DFT with Ga₂AsP ending in GaAs, GaP at 2.0 Å, which ranks 0.16 J/m² behind: electron barrier 0.64 eV, hole barrier 1.12 eV, dipole +0.66 eV and work of separation 3.14 J/m², with a bare ionisation energy of 5.38 eV for Ga₂AsP and Ta–As nearest across (its joined cell's furthest atom, of As, moved 0.93 Å; less sure, for the start of a reaction or of mixing)"], "bonding": "shortest distance across 2.49 Å (Ta–P, the film's atom first); contacts within 1.17 times their covalent radii and 0.7 Å of both atoms' shortest: Ta–P 13.8 per nm² at 2.49–2.64 Å, Ta–Ga 13.8 per nm² at 2.55–3.11 Å", "structure": {"cell_A": [[0.0, 5.561, 0.0], [-11.737, 0.0, 0.0], [0.0, 0.0, 50.4]], "symbols": "Ga As Ga P Ga As Ga P Ga As Ga P Ga As Ga P Ga As Ga P Ga As Ga P Ga As Ga P Ga As Ga P Ga As Ga P Ga As Ga P Ga As Ga P Ga As Ga P Ga As Ga P Ga As Ga P Ga As Ga P Ga As Ga P Ga As Ga P Ga As Ga P B B Ta B B Ta B B Ta B B Ta B B Ta B B Ta B B Ta B B Ta B B Ta B B Ta B B Ta B B Ta B B Ta B B Ta B B Ta B B Ta B B Ta B B Ta B B Ta B B Ta B B Ta B B Ta B B Ta B B Ta B B Ta B B Ta B B Ta B B Ta B B Ta B B Ta B B Ta B B Ta", "substrate_atoms": 72, "positions_from_the_learned_potential_A": [[-5.87, 4.55, 8.24], [-7.82, 0.17, 7.5], [-7.82, 1.43, 9.63], [-5.86, 2.78, 9.77], [-5.86, 4.15, 11.72], [-7.82, 0.04, 11.66], [-7.82, 1.44, 13.65], [-5.87, 2.78, 13.65], [-5.87, 4.12, 15.61], [-7.82, 0.0, 15.61], [-7.82, 1.44, 17.56], [-5.87, 2.78, 17.56], [-5.87, 4.12, 19.52], [-7.82, 0.0, 19.52], [-7.82, 1.44, 21.47], [-5.87, 2.78, 21.47], [-5.87, 4.12, 23.43], [-7.82, 0.0, 23.43], [-7.83, 1.53, 25.28], [-5.87, 2.79, 25.41], [-5.95, 4.17, 27.32], [-7.83, 0.14, 27.19], [-7.82, 1.12, 29.36], [-6.18, 3.69, 29.63], [-1.96, 4.55, 8.24], [-3.91, 0.17, 7.5], [-3.91, 1.43, 9.63], [-1.95, 2.78, 9.77], [-1.95, 4.15, 11.72], [-3.91, 0.04, 11.66], [-3.91, 1.44, 13.65], [-1.96, 2.78, 13.65], [-1.96, 4.12, 15.61], [-3.91, 0.0, 15.61], [-3.91, 1.44, 17.56], [-1.96, 2.78, 17.56], [-1.96, 4.12, 19.52], [-3.91, 0.0, 19.52], [-3.91, 1.44, 21.47], [-1.96, 2.78, 21.47], [-1.96, 4.12, 23.43], [-3.91, 0.0, 23.43], [-3.91, 1.44, 25.37], [-1.96, 2.74, 25.4], [-1.97, 3.93, 27.42], [-3.89, 5.43, 27.24], [-3.94, 0.66, 29.44], [-1.95, 2.9, 29.61], [-9.78, 4.55, 8.24], [-11.74, 0.17, 7.5], [-11.73, 1.43, 9.63], [-9.78, 2.78, 9.77], [-9.78, 4.15, 11.72], [-11.73, 0.04, 11.66], [0.0, 1.44, 13.65], [-9.78, 2.78, 13.65], [-9.78, 4.12, 15.61], [0.0, 0.0, 15.61], [0.0, 1.44, 17.56], [-9.78, 2.78, 17.56], [-9.78, 4.12, 19.52], [0.0, 0.0, 19.52], [0.0, 1.44, 21.47], [-9.78, 2.78, 21.47], [-9.78, 4.12, 23.43], [0.0, 0.0, 23.43], [-0.01, 1.43, 25.37], [-9.79, 2.79, 25.41], [-9.7, 4.17, 27.33], [-0.03, 5.42, 27.24], [-0.0, 0.65, 29.44], [-9.44, 3.69, 29.64], [-3.4, 3.81, 42.9], [-4.87, 2.9, 42.9], [-3.4, 1.97, 41.26], [-3.4, 3.82, 39.62], [-4.87, 2.9, 39.62], [-3.4, 1.97, 37.98], [-3.4, 3.82, 36.31], [-4.87, 2.9, 36.31], [-3.41, 1.97, 34.67], [-3.4, 3.82, 33.04], [-4.88, 2.91, 33.03], [-3.38, 2.0, 31.52], [-6.34, 3.81, 42.9], [-7.8, 2.9, 42.9], [-6.34, 1.97, 41.26], [-6.34, 3.82, 39.62], [-7.81, 2.9, 39.62], [-6.34, 1.97, 37.98], [-6.34, 3.82, 36.31], [-7.8, 2.9, 36.31], [-6.34, 1.96, 34.65], [-6.35, 3.8, 33.01], [-7.81, 2.89, 32.98], [-6.3, 1.96, 31.42], [-4.87, 1.03, 42.9], [-6.34, 0.12, 42.9], [-4.87, 4.75, 41.26], [-4.87, 1.03, 39.62], [-6.34, 0.12, 39.62], [-4.87, 4.75, 37.98], [-4.87, 1.04, 36.31], [-6.34, 0.12, 36.31], [-4.88, 4.75, 34.66], [-4.87, 1.02, 33.03], [-6.34, 0.11, 33.0], [-4.86, 4.74, 31.49], [-9.27, 3.81, 42.9], [-10.74, 2.9, 42.9], [-9.27, 1.97, 41.26], [-9.27, 3.82, 39.62], [-10.74, 2.9, 39.62], [-9.27, 1.97, 37.98], [-9.27, 3.82, 36.31], [-10.74, 2.9, 36.31], [-9.26, 1.96, 34.65], [-9.26, 3.8, 33.01], [-10.74, 2.91, 33.03], [-9.31, 1.96, 31.43], [-7.8, 1.03, 42.9], [-9.27, 0.12, 42.9], [-7.8, 4.75, 41.26], [-7.81, 1.03, 39.62], [-9.27, 0.12, 39.62], [-7.8, 4.75, 37.98], [-7.8, 1.04, 36.31], [-9.27, 0.12, 36.31], [-7.8, 4.74, 34.65], [-7.8, 1.02, 32.98], [-9.27, 0.11, 33.0], [-7.81, 4.72, 31.37], [-0.47, 3.81, 42.9], [-1.94, 2.9, 42.9], [-0.47, 1.97, 41.26], [-0.47, 3.82, 39.62], [-1.94, 2.9, 39.62], [-0.47, 1.97, 37.98], [-0.47, 3.82, 36.31], [-1.94, 2.9, 36.31], [-0.47, 1.97, 34.67], [-0.47, 3.83, 33.04], [-1.94, 2.94, 33.07], [-0.49, 2.0, 31.52], [-10.74, 1.03, 42.9], [-0.47, 0.12, 42.9], [-10.74, 4.75, 41.26], [-10.74, 1.03, 39.62], [-0.47, 0.12, 39.62], [-10.74, 4.75, 37.98], [-10.74, 1.04, 36.31], [-0.47, 0.12, 36.31], [-10.73, 4.75, 34.66], [-10.74, 1.02, 33.03], [-0.48, 0.14, 33.03], [-10.75, 4.74, 31.49], [-1.93, 1.03, 42.9], [-3.4, 0.12, 42.9], [-1.94, 4.75, 41.26], [-1.94, 1.03, 39.62], [-3.4, 0.12, 39.62], [-1.94, 4.75, 37.98], [-1.94, 1.04, 36.31], [-3.4, 0.12, 36.31], [-1.94, 4.76, 34.66], [-1.94, 1.04, 33.04], [-3.4, 0.14, 33.03], [-1.94, 4.73, 31.43]], "relaxed_positions_A": [[-5.87, 4.55, 8.24], [-7.82, 0.17, 7.5], [-7.82, 1.43, 9.63], [-5.86, 2.78, 9.77], [-5.86, 4.15, 11.72], [-7.82, 0.04, 11.66], [-7.82, 1.44, 13.65], [-5.87, 2.78, 13.65], [-5.87, 4.12, 15.61], [-7.82, 0.0, 15.61], [-7.82, 1.44, 17.56], [-5.87, 2.78, 17.56], [-5.87, 4.12, 19.52], [-7.82, 0.0, 19.52], [-7.82, 1.44, 21.47], [-5.87, 2.78, 21.47], [-5.87, 4.12, 23.43], [-7.82, 0.0, 23.43], [-7.82, 1.53, 25.29], [-5.86, 2.8, 25.4], [-5.94, 4.19, 27.33], [-7.82, 0.15, 27.22], [-7.81, 1.07, 29.43], [-6.13, 3.67, 29.65], [-1.96, 4.55, 8.24], [-3.91, 0.17, 7.5], [-3.91, 1.43, 9.63], [-1.95, 2.78, 9.77], [-1.95, 4.15, 11.72], [-3.91, 0.04, 11.66], [-3.91, 1.44, 13.65], [-1.96, 2.78, 13.65], [-1.96, 4.12, 15.61], [-3.91, 0.0, 15.61], [-3.91, 1.44, 17.56], [-1.96, 2.78, 17.56], [-1.96, 4.12, 19.52], [-3.91, 0.0, 19.52], [-3.91, 1.44, 21.47], [-1.96, 2.78, 21.47], [-1.96, 4.12, 23.43], [-3.91, 0.0, 23.43], [-3.91, 1.43, 25.38], [-1.96, 2.73, 25.36], [-1.95, 3.91, 27.39], [-3.86, 5.44, 27.24], [-3.87, 0.59, 29.48], [-1.94, 2.97, 29.63], [-9.78, 4.55, 8.24], [-11.74, 0.17, 7.5], [-11.73, 1.43, 9.63], [-9.78, 2.78, 9.77], [-9.78, 4.15, 11.72], [-11.73, 0.04, 11.66], [0.0, 1.44, 13.65], [-9.78, 2.78, 13.65], [-9.78, 4.12, 15.61], [0.0, 0.0, 15.61], [0.0, 1.44, 17.56], [-9.78, 2.78, 17.56], [-9.78, 4.12, 19.52], [0.0, 0.0, 19.52], [0.0, 1.44, 21.47], [-9.78, 2.78, 21.47], [-9.78, 4.12, 23.43], [0.0, 0.0, 23.43], [0.0, 1.43, 25.38], [-9.79, 2.8, 25.4], [-9.7, 4.18, 27.33], [-0.04, 5.44, 27.24], [-0.05, 0.57, 29.49], [-9.49, 3.67, 29.66], [-3.41, 3.82, 42.98], [-4.87, 2.91, 42.98], [-3.41, 1.98, 41.34], [-3.41, 3.83, 39.7], [-4.88, 2.91, 39.7], [-3.41, 1.98, 38.06], [-3.41, 3.83, 36.4], [-4.88, 2.91, 36.4], [-3.41, 1.98, 34.76], [-3.41, 3.84, 33.09], [-4.88, 2.92, 33.09], [-3.38, 2.01, 31.54], [-6.34, 3.82, 42.98], [-7.81, 2.91, 42.98], [-6.34, 1.98, 41.34], [-6.34, 3.83, 39.7], [-7.81, 2.91, 39.7], [-6.34, 1.98, 38.06], [-6.34, 3.83, 36.4], [-7.81, 2.91, 36.4], [-6.35, 1.97, 34.75], [-6.35, 3.8, 33.09], [-7.81, 2.9, 33.05], [-6.32, 1.99, 31.48], [-4.87, 1.04, 42.98], [-6.34, 0.13, 42.98], [-4.87, 4.76, 41.34], [-4.88, 1.04, 39.7], [-6.34, 0.13, 39.7], [-4.87, 4.76, 38.06], [-4.88, 1.05, 36.4], [-6.34, 0.13, 36.4], [-4.88, 4.77, 34.75], [-4.88, 1.03, 33.08], [-6.35, 0.12, 33.05], [-4.89, 4.74, 31.53], [-9.27, 3.82, 42.98], [-10.74, 2.91, 42.98], [-9.28, 1.98, 41.34], [-9.28, 3.83, 39.7], [-10.74, 2.91, 39.7], [-9.28, 1.98, 38.06], [-9.28, 3.83, 36.4], [-10.74, 2.91, 36.4], [-9.27, 1.97, 34.75], [-9.27, 3.8, 33.09], [-10.74, 2.92, 33.09], [-9.3, 1.99, 31.49], [-7.81, 1.04, 42.98], [-9.28, 0.13, 42.98], [-7.81, 4.76, 41.34], [-7.81, 1.04, 39.7], [-9.28, 0.13, 39.7], [-7.81, 4.76, 38.06], [-7.81, 1.05, 36.4], [-9.28, 0.13, 36.4], [-7.81, 4.76, 34.75], [-7.81, 1.02, 33.04], [-9.27, 0.12, 33.05], [-7.81, 4.69, 31.42], [-0.47, 3.82, 42.98], [-1.94, 2.91, 42.98], [-0.47, 1.98, 41.34], [-0.47, 3.83, 39.7], [-1.94, 2.91, 39.7], [-0.47, 1.98, 38.06], [-0.47, 3.83, 36.4], [-1.94, 2.91, 36.4], [-0.47, 1.98, 34.76], [-0.48, 3.84, 33.09], [-1.94, 2.95, 33.12], [-0.5, 2.01, 31.54], [-10.74, 1.04, 42.98], [-0.47, 0.13, 42.98], [-10.74, 4.76, 41.34], [-10.74, 1.04, 39.7], [-0.47, 0.13, 39.7], [-10.74, 4.76, 38.06], [-10.74, 1.05, 36.4], [-0.47, 0.13, 36.4], [-10.74, 4.77, 34.75], [-10.74, 1.03, 33.08], [-0.48, 0.16, 33.07], [-10.73, 4.74, 31.53], [-1.94, 1.04, 42.98], [-3.41, 0.13, 42.98], [-1.94, 4.76, 41.34], [-1.94, 1.04, 39.7], [-3.41, 0.13, 39.7], [-1.94, 4.76, 38.06], [-1.94, 1.05, 36.4], [-3.41, 0.13, 36.4], [-1.94, 4.78, 34.76], [-1.94, 1.06, 33.07], [-3.4, 0.15, 33.07], [-1.94, 4.7, 31.46]], "largest_force_eV_per_A": 0.054}, "notes_on_the_results": {"warnings": ["The crystals have begun to react or mix, and the values include that. These atoms have lost at least half of their shortest bonds to their own crystal, and are bonded to the other: 1 Ga of Ga₂AsP (from P to Ta) and 2 P of Ga₂AsP (from Ga to Ta)."]}, "run_times": ["structure search with the learned potential PET-MAD and D3 (168 atoms): 357 s on 16 vCPUs (AMD EPYC).", "r²SCAN+rVV10 potentials and edges of a bulk crystal in our DFT code (4 atoms): 7 s on 16 vCPUs (Intel Xeon).", "HSE06 band edges of a bulk crystal in our DFT code (4 atoms): 6 s on 16 vCPUs (AMD EPYC).", "r²SCAN+rVV10 relaxation of a slab in our DFT code, 5 runs (72 to 168 atoms): 81 to 1,297 s each on 16 vCPUs (AMD EPYC, Intel Xeon).", "r²SCAN+rVV10 single point of a slab in our DFT code, 2 runs (168 atoms): 352 to 532 s each on 60 vCPUs (Intel Xeon).", "r²SCAN+rVV10 single point of a slab in our DFT code, 3 runs (72 to 96 atoms): 95 to 356 s each on 16 vCPUs (AMD EPYC, Intel Xeon)."]}